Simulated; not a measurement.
{"formula": "RaSr2O3", "space_group": "P-3m1", "property": "orbital make-up of the electronic states", "method": {"name": "r²SCAN, with Löwdin's projections of the states", "program": "our DFT code", "known_error": "In our tests on 61 crystals, our DFT code and VASP agreed within 0.05 eV on a centre and 1 point on a share nine times in ten, but another choice of orbitals often changes a share by 10 to 60% of itself, and typically moves a centre by 0.1 eV, or by 0.3 for an early metal's d and 0.7 for a metal's p."}, "notes": ["Our DFT code projects the states on free atoms' orbitals, made orthogonal by Löwdin's method, and our own script averages over energy, so counts and shares are approximate.", "A shell's centre is the mean energy of the middle 80% of its filled states, over all its element's atoms, and its marks are the means around their 10% and 90% points. Its count includes its share of the bonds, so a formally empty shell has one too.", "What a shell has below the lowest energy that is counted, as in the 2s bands of N, O and F, is left out, so its count can be short.", "Energies are from the valence-band top, and states are counted down to −12 eV. A shell may have gaps between its marks, so its centre is a mean and needn't be a level. Weight in a distant band can pull a mark far out, and the centre too.", "The shares of the highest filled and the lowest empty state are means over any states that are degenerate with them. Those within 0.3 eV can differ, since a flatter band nearby can outweigh that state.", "The rest of the states lies in shells that aren't named, such as most elements' outer s, or in no orbital, as between the atoms. Most metals' empty p shells aren't projected on, so their neighbours' counts and shares take in part of that weight.", "The empty d shells of Ra and Sr are projected on for the shares, and not for the counts.", "The d shells of Ra and Sr are wide enough to take in part of the neighbours' states, so their weight in the filled states can be too high.", "The values leave out spin–orbit coupling.", "The remaining notes are on the crystal's structure and ground state.", "Nearly all the compounds of Ra from which the hull is built are copies of like elements' compounds, so a missing competing phase is likelier than usual.", "The gap in r²SCAN is typically 20 to 30% too narrow, by our tests."], "values": {"filled_shells": {"O 2p": {"electrons_per_atom": 5.4, "centre_eV": -0.71, "lower_mark_eV": -1.5, "upper_mark_eV": -0.1}}, "shares_within_0.3_eV_of_the_valence_band_top_percent": {"O 2p": 87, "Sr 4d": 5, "Ra 6d": 2, "the rest": 7}, "shares_within_0.3_eV_of_the_conduction_band_bottom_percent": {"Ra 6d": 61, "Sr 4d": 32, "O 2p": 5, "the rest": 2}, "shares_of_the_highest_filled_state_percent": {"O 2p": 92, "the rest": 8}, "shares_of_the_lowest_empty_state_percent": {"Ra 6d": 60, "Sr 4d": 36, "O 2p": 3, "the rest": 1}}, "structure": {"cell": {"a": 3.769, "c": 9.33}, "sites": [["Ra", "1a", 0, 0, 0], ["Sr", "2d", "1/3", "2/3", 0.3438], ["O", "1b", 0, 0, 0.5], ["O", "2d", "1/3", "2/3", 0.8121]], "relaxed_in": "r²SCAN", "starting_structure": "a guess, made by putting other elements into another crystal's structure, with its cell estimated from like compounds, by learned potentials and a fit to DFT's volumes"}, "ground_state": {"method": "r²SCAN", "program": "our DFT code", "energy_above_hull_meV_per_atom": 43, "magnetic_order": "none"}, "run_times": {"this_property": ["Our DFT code, r²SCAN single point with density of states, 2 runs (6 atoms, 192 k-points, 1,734-point k-mesh for the density of states): 31 to 34 s each on 4 vCPUs (Intel Xeon).", "Of these, the runs added for the analysis of the shells (methods run: r²SCAN) used 2.1 vCPU-minutes.", "Of these, the runs added for the analysis of the band edges (methods run: r²SCAN) used 2.3 vCPU-minutes.", "A calculation may also rest on runs that weren't added for it."]}}